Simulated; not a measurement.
{"material": "Fm-3m NiSi₂(110) on R3c BiAlO₃(11-20)", "family": "metals on semiconductors and insulators", "design": {"substrate": "BiAlO3", "film": "NiSi2", "fit": 1}, "method": "One abrupt interface between two stoichiometric slabs in vacuum, at 0 K, with the film strained to the substrate. Indices are on the axes of each space group's standard setting. Each crystal was relaxed beforehand in r²SCAN+rVV10 in VASP. The learned potential PET-MAD ranked its faces and endings, and with D3 chose the arrangement, and but for magnetic metals and some other magnets set the film's thinning and inner displacements and each slab's far face, which DFT holds as they are. r²SCAN+rVV10 in our DFT code (PAW, 480 eV, dipole correction) relaxed up to 6 Å on each side of the interface, and the same atoms of each slab alone, for up to three pairs of endings. The values are those of the pair with the highest work of separation less the cost of its two cuts, which is the potential's less what the bare slabs gain in DFT. That pair's bare substrate is then looked up in a table, made once beforehand, of the slabs that this library's calculations relaxed for the same cut of that face. The lowest in the same cell and on the same k-mesh is taken, unless one on another mesh, or in a smaller cell that tiles this one, is clearly lower. Any with more paired anions is passed over. The table's slab is run as it stands, in this cell and on this k-mesh, and here it's 0.19 J/m² lower than the search's own. So the work of separation, the substrate's bare levels and the dipole are that slab's. The bare film is the search's own, and may not be its lowest. The field that carries the joined cell's band edges to the interface is still fitted with the search's own slab. Band edges are those of the unstrained bulk crystals in HSE06, plus any spin–orbit shift, lined up by the atoms' potentials in each slab's middle, and followed to the interface along any field there. The spin–orbit shifts of BiAlO₃ are HSE06's own, on that build. They're how far the whole zone's edges move, against the mean potential, when the coupling is turned on.", "check_against_measurements": {"summary": "The barriers were compared with published measurements on 249 pairs, whatever face was measured and with a pair's two barriers related by its measured gap, and were 0.45 eV off for electrons and 0.53 for holes (root mean square), with the largest misses on wide gaps. Their differences between two substrates under one metal beat predicting none, though for electrons only narrowly without the gaps of over 5 eV, but those between two metals on one substrate didn't: they were 0.44 eV off against 0.38, though 70% of those measured at 0.2 eV or more had the right sign. The works were compared with those of 62 pairs, mostly from liquid drops on ceramics or glass and then raised by 28% (the median by which the solid metals' calculated surface energies exceed their liquids' measured surface tensions), and were 0.76 J/m² too high on average, most of all on nitrides, SiC and diamond, and their differences were worse than predicting none (1.04 against 0.54 J/m²). The dipole is unchecked. Where two metals' barriers were calculated to differ by 0.65 eV or more, the measured difference was typically a third of that, so a ranking of metals is the calculation's, and may not hold in real contacts. The 25 electron barriers that were calculated at 0.6 eV or less, with 1.5 eV or more for holes, were 0.5 eV too low on average. About a fifth of the library was added after this comparison: most of its magnets, ordered alloys and semimetals, every crystal of over 24 atoms, and those with Pr, Nd or a noble gas. Eleven electron barriers with those metals, seven of them Cr's, were then 0.77 eV off, or 0.43 without Cr on BN, which was 2.2 eV too low. Three more were stopped unfinished.", "properties": {"electron barrier": {"bar": "missed, with an error in a change of substrate of 0.63 eV, against a bar of 0.40 and 1.31 for predicting no change", "least_change_taken_as_resolved": "0.65 eV"}, "hole barrier": {"bar": "missed, with an error in a change of substrate of 0.80 eV, against a bar of 0.40 and 1.71 for predicting no change", "least_change_taken_as_resolved": "0.8 eV"}}, "failed": {"a barrier's change between two metals on one substrate": "an error of 0.44 eV, against a bar of 0.40 and 0.38 for predicting no change", "work of separation": "an error in a change of 1.04 J/m², against a bar of 0.45 and 0.54 for predicting no change"}}, "known_limit": "Against measurements of liquid metals on crystals with a gap, this method's works of separation did worse than predicting no change. They are those of ideal, clean faces, and can be many times the measured ones, above all on diamond, SiC and nitrides. Our DFT code often warns that a k-mesh, which is shifted off Γ, lacks the crystal's symmetry. For 107 bulk crystals with that warning, the HSE06 gaps were within 0.1 eV of VASP's. Its effect on the slabs is untested.", "warnings": ["Nothing tests how far the two crystals would react in time, or whether this interface could be grown. Other faces, endings or oxygen contents can give very different values."], "caution": "Some of these results are doubtful; see the notes after them.", "substrate": {"formula": "BiAlO3", "space_group": "R3c", "lattice_lengths_A": [5.351, 5.351, 13.242], "face": "(11-20)", "cells_in_the_ending": 1, "outer_planes_before_relaxing": "O₂, Bi₂Al₂O at 1.4 Å, O at 1.7 Å, O₄ at 2.8 Å (the cut goes through a plane of O₄, and leaves it partly filled, with O₂)", "on_the_relaxed_bare_face": "each element's outermost atom lies at a depth of 0.0 Å for Bi, 0.1 Å for O and 1.3 Å for Al", "hse06_gap_eV": 3.56, "r2scan_rvv10_gap_without_spin_orbit_coupling_eV": 3.33, "spin_orbit_coupling_included": true, "bare_ionisation_energy_eV": null, "bare_electron_affinity_eV": null}, "film": {"formula": "NiSi2", "space_group": "Fm-3m", "lattice_lengths_A": [5.375, 5.375, 5.375], "face": "(110)", "cells_in_the_ending": 1, "outer_planes_before_relaxing": "NiSi₂, NiSi₂ at 1.9 Å", "on_the_relaxed_bare_face": "each element's outermost atom lies at a depth of 0.0 Å for Si and 0.1 Å for Ni", "note": "The lattice lengths are the unstrained crystal's, and the bare levels the strained film's.", "bare_work_function_eV": 4.7}, "fit": "2 cells of NiSi₂(110) on 1 of BiAlO₃(11-20), with [001] along [1-10-1], in 40.9 Å² and 112 atoms; the film is strained by +0.6% and −0.4% in the plane and +0.1% along its normal", "values": {"electron_barrier_eV": 0.47, "hole_barrier_eV": 3.09, "work_of_separation_J_per_m2": null, "shortest_distance_across_A": 1.68, "interface_dipole_eV": null}, "standard_errors": {}, "definitions": {"electron_barrier_eV": "The substrate's conduction edge less the Fermi level.", "hole_barrier_eV": "The Fermi level less the substrate's valence edge.", "work_of_separation_J_per_m2": "The energy to part the interface into two relaxed slabs, with the film still strained.", "shortest_distance_across_A": "The shortest distance between an atom of the substrate and one of the film.", "interface_dipole_eV": "How far joining raises the film's levels against the substrate's, from where a common vacuum level puts them."}, "search": ["BiAlO₃ ends, before relaxing and in one cell of its face, in O₂, Bi₂Al₂O at 1.4 Å, O at 1.7 Å, O₄ at 2.8 Å (the cut goes through a plane of O₄, and leaves it partly filled, with O₂)", "NiSi₂ ends, before relaxing and in one cell of its face, in NiSi₂, NiSi₂ at 1.9 Å"], "other_endings": null, "bonding": "shortest distance across 1.68 Å (Si–O, the film's atom first); contacts within 1.17 times their covalent radii and 0.7 Å of both atoms' shortest: Si–O 7.3 per nm² at 1.68–1.77 Å, Ni–Bi 4.9 per nm² at 2.67–2.69 Å", "structure": {"cell_A": [[5.388, 0.0, 0.0], [0.073, 7.593, 0.0], [0.0, 0.0, 44.8]], "symbols": "O O O Bi Bi Al Al O O O O O O Bi Bi Al Al O O O O O O Bi Bi Al Al O O O O O O Bi Bi Al Al O O O O O O Bi Bi Al Al O O O O O O Bi Bi Al Al O O O O O O Bi Bi Al Al O O O Ni Si Si Ni Si Si Ni Si Si Ni Si Si Ni Si Si Ni Si Si Ni Si Si Ni Si Si Ni Si Si Ni Si Si Ni Si Si Ni Si Si Ni Si Si Ni Si Si", "substrate_atoms": 70, "positions_from_the_learned_potential_A": [[1.52, 5.85, 6.86], [2.09, 2.39, 6.68], [3.32, 0.11, 7.53], [0.17, 0.0, 7.92], [0.89, 3.89, 7.47], [2.9, 6.04, 8.11], [3.02, 1.84, 8.06], [2.83, 4.23, 8.38], [4.53, 1.93, 9.06], [1.7, 6.45, 9.39], [4.52, 6.17, 9.18], [1.82, 1.91, 9.43], [0.56, 4.07, 10.38], [2.76, 3.93, 10.68], [2.68, 0.22, 10.82], [0.26, 2.15, 10.55], [0.34, 5.93, 10.63], [0.4, 0.29, 10.98], [1.91, 5.86, 11.87], [4.4, 2.4, 11.92], [1.73, 2.33, 12.02], [4.62, 5.86, 12.15], [3.15, 0.26, 13.12], [0.06, 0.04, 13.34], [0.1, 3.84, 13.34], [3.06, 5.91, 13.34], [3.02, 2.12, 13.34], [3.19, 4.06, 13.55], [4.58, 2.07, 14.53], [1.71, 6.17, 14.61], [4.41, 6.17, 14.74], [1.89, 2.07, 14.83], [0.5, 4.06, 15.8], [2.79, 3.84, 16.01], [2.76, 0.04, 16.01], [0.33, 2.12, 16.01], [0.37, 5.91, 16.01], [0.46, 0.26, 16.23], [1.92, 5.86, 17.2], [4.37, 2.37, 17.29], [1.68, 2.37, 17.42], [4.62, 5.86, 17.5], [3.15, 0.26, 18.48], [0.06, 0.04, 18.69], [0.1, 3.84, 18.69], [3.06, 5.91, 18.69], [3.02, 2.12, 18.69], [3.19, 4.06, 18.9], [4.52, 2.11, 19.98], [1.72, 6.13, 19.94], [4.39, 6.13, 20.14], [1.83, 2.1, 20.11], [0.53, 4.06, 21.25], [2.78, 3.93, 21.26], [2.74, 0.13, 21.26], [0.37, 2.11, 21.39], [0.4, 5.95, 21.38], [0.48, 0.25, 21.47], [2.02, 5.91, 22.44], [4.66, 2.17, 22.96], [1.82, 2.23, 22.66], [4.76, 5.92, 23.03], [3.24, 0.25, 23.91], [0.12, 0.21, 24.12], [0.17, 4.05, 24.16], [3.08, 5.91, 23.92], [3.09, 2.15, 23.85], [3.31, 4.04, 24.0], [1.69, 5.95, 25.09], [2.77, 2.12, 25.7], [0.06, 4.05, 38.01], [1.51, 5.94, 38.12], [4.03, 5.95, 38.12], [2.77, 5.93, 36.07], [4.1, 4.03, 36.22], [1.42, 4.04, 36.23], [0.06, 4.03, 34.28], [1.41, 5.93, 34.27], [4.14, 5.94, 34.28], [2.78, 5.93, 32.4], [4.11, 4.02, 32.4], [1.41, 4.04, 32.4], [0.07, 4.05, 30.52], [1.44, 5.92, 30.48], [4.11, 5.94, 30.49], [2.77, 5.93, 28.55], [4.09, 4.04, 28.62], [1.44, 4.03, 28.62], [0.06, 3.96, 26.86], [1.34, 5.94, 26.71], [4.25, 5.96, 26.66], [0.02, 0.25, 38.01], [1.47, 2.14, 38.12], [4.0, 2.15, 38.12], [2.74, 2.14, 36.07], [4.06, 0.23, 36.22], [1.38, 0.25, 36.23], [0.03, 0.24, 34.28], [1.38, 2.13, 34.27], [4.1, 2.14, 34.28], [2.74, 2.13, 32.4], [4.07, 0.23, 32.4], [1.37, 0.24, 32.4], [0.03, 0.22, 30.52], [1.37, 2.13, 30.53], [4.12, 2.14, 30.53], [2.75, 2.14, 28.72], [4.05, 0.22, 28.63], [1.41, 0.26, 28.63], [0.03, 0.32, 26.87], [1.38, 2.13, 26.77], [4.11, 2.15, 26.82]], "relaxed_positions_A": [[1.52, 5.85, 6.86], [2.09, 2.39, 6.68], [3.32, 0.11, 7.53], [0.17, 0.0, 7.92], [0.89, 3.89, 7.47], [2.9, 6.04, 8.11], [3.02, 1.84, 8.06], [2.83, 4.23, 8.38], [4.53, 1.93, 9.06], [1.7, 6.45, 9.39], [4.52, 6.17, 9.18], [1.82, 1.91, 9.43], [0.56, 4.07, 10.38], [2.76, 3.93, 10.68], [2.68, 0.22, 10.82], [0.26, 2.15, 10.55], [0.34, 5.93, 10.63], [0.4, 0.29, 10.98], [1.91, 5.86, 11.87], [4.4, 2.4, 11.92], [1.73, 2.33, 12.02], [4.62, 5.86, 12.15], [3.15, 0.26, 13.12], [0.06, 0.04, 13.34], [0.1, 3.84, 13.34], [3.06, 5.91, 13.34], [3.02, 2.12, 13.34], [3.19, 4.06, 13.55], [4.58, 2.07, 14.53], [1.71, 6.17, 14.61], [4.41, 6.17, 14.74], [1.89, 2.07, 14.83], [0.5, 4.06, 15.8], [2.79, 3.84, 16.01], [2.76, 0.04, 16.01], [0.33, 2.12, 16.01], [0.37, 5.91, 16.01], [0.46, 0.26, 16.23], [1.92, 5.86, 17.2], [4.37, 2.37, 17.29], [1.68, 2.37, 17.42], [4.62, 5.86, 17.5], [3.15, 0.26, 18.48], [0.06, 0.04, 18.69], [0.1, 3.84, 18.69], [3.06, 5.91, 18.69], [3.02, 2.12, 18.69], [3.19, 4.06, 18.9], [4.53, 2.1, 19.95], [1.69, 6.13, 19.9], [4.38, 6.13, 20.12], [1.82, 2.1, 20.09], [0.51, 4.06, 21.2], [2.75, 3.92, 21.29], [2.72, 0.13, 21.29], [0.34, 2.1, 21.39], [0.37, 5.95, 21.37], [0.48, 0.25, 21.42], [2.0, 5.9, 22.41], [4.63, 2.17, 22.93], [1.81, 2.23, 22.63], [4.73, 5.92, 23.0], [3.2, 0.24, 23.87], [0.12, 0.18, 24.17], [0.16, 4.05, 24.18], [3.05, 5.91, 23.89], [3.08, 2.14, 23.84], [3.28, 4.04, 23.96], [1.66, 5.94, 25.06], [2.76, 2.12, 25.69], [0.03, 4.05, 38.02], [1.48, 5.94, 38.12], [4.0, 5.95, 38.13], [2.74, 5.94, 36.08], [4.07, 4.04, 36.23], [1.39, 4.05, 36.23], [0.03, 4.04, 34.29], [1.38, 5.93, 34.28], [4.11, 5.94, 34.28], [2.75, 5.94, 32.4], [4.08, 4.03, 32.4], [1.38, 4.04, 32.4], [0.03, 4.05, 30.53], [1.41, 5.93, 30.46], [4.08, 5.94, 30.47], [2.75, 5.93, 28.53], [4.05, 4.03, 28.61], [1.4, 4.03, 28.61], [0.04, 3.96, 26.85], [1.3, 5.93, 26.7], [4.22, 5.94, 26.63], [-0.01, 0.26, 38.02], [1.44, 2.15, 38.12], [3.97, 2.16, 38.13], [2.71, 2.14, 36.08], [4.03, 0.24, 36.23], [1.35, 0.25, 36.23], [-0.0, 0.24, 34.29], [1.35, 2.13, 34.28], [4.07, 2.15, 34.28], [2.71, 2.14, 32.4], [4.04, 0.23, 32.4], [1.34, 0.25, 32.4], [-0.01, 0.22, 30.53], [1.34, 2.13, 30.53], [4.07, 2.14, 30.52], [2.69, 2.14, 28.72], [4.02, 0.23, 28.61], [1.37, 0.25, 28.62], [0.0, 0.31, 26.86], [1.36, 2.12, 26.77], [4.08, 2.14, 26.85]], "largest_force_eV_per_A": 0.052}, "notes_on_the_results": {"warnings": ["BiAlO₃'s bare levels, and so the dipole, are those of its partly filled plane, and may be far from a real surface's. So may the line-up, where the crystals hardly bond.", "Alone, the slab of BiAlO₃ has rearranged, moving an atom of Bi by 2.0 Å. Its bare levels are that slab's, and the work is measured against it.", "The method joins the film to the table's slab again only where under 0.5 J/m² of work is left, so this joined cell is the search's own, and may not be the lowest. A lower one would have a higher work, and could have another line-up and dipole.", "The comparison with measurements had each search's own bare slabs and joined cell, so it doesn't test a work that is found this way.", "The comparison with measurements had no search of the whole zone, and took every spin–orbit shift from r²SCAN, so it doesn't test how the edges of BiAlO₃ are found here."], "why_null": "Values of bare_ionisation_energy_eV, bare_electron_affinity_eV, work_of_separation_J_per_m2, interface_dipole_eV and other_endings that aren't known to be sound are left out."}, "run_times": ["structure search with the learned potential PET-MAD and D3 (112 atoms): 579 s on 16 vCPUs (AMD EPYC).", "r²SCAN+rVV10 potentials and edges of a bulk crystal in our DFT code (10 atoms): 5 s on 16 vCPUs (AMD EPYC).", "HSE06 band edges of a bulk crystal in our DFT code (10 atoms): 10 s on 16 vCPUs (AMD EPYC).", "r²SCAN+rVV10 relaxation of a slab in our DFT code, 8 runs (42 to 112 atoms): 39 to 594 s each on 16 vCPUs (AMD EPYC).", "r²SCAN+rVV10 single point of a slab in our DFT code, 7 runs (42 to 112 atoms): 23 to 195 s each on 16 vCPUs (AMD EPYC, Intel Xeon).", "r²SCAN+rVV10 single point of the table's slab in our DFT code (70 atoms): 107 s on 16 vCPUs (Intel Xeon).", "HSE06 band edges of BiAlO₃, at listed points and over the zone, in our DFT code (10 atoms): 27 s on 16 vCPUs (AMD EPYC).", "HSE06 band edges of BiAlO₃ over the zone, without and with spin–orbit coupling, each started from r²SCAN, in our DFT code (10 atoms): 549 s on 16 vCPUs (Intel Xeon)."]}